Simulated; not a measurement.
{"formula": "Fr2KSbI6", "space_group": "Fm-3m", "property": "Bader charges", "method": {"name": "r²SCAN+rVV10, with Bader's analysis of the density", "program": "our DFT code", "known_error": "In our tests on over 100 crystals, our DFT code's and VASP's mean charges of an element differed by 0.01 e in the median, and by about 0.3 e at most, in perchlorates, where our DFT code's match a calculation with all the electrons."}, "notes": ["A Bader charge is not an oxidation state: in a salt it's usually smaller, and in an alloy it also counts how the atoms share the space.", "Our own script averages the atoms' charges, and gives any maximum of the density on a bond between two like atoms of a non-metal or metalloid to those atoms.", "The values leave out spin–orbit coupling.", "The remaining notes are on the crystal's structure and ground state.", "Nearly all the compounds of Fr from which the hull is built are copies of like elements' compounds, so a missing competing phase is likelier than usual.", "The gap of a halide in r²SCAN+rVV10 is typically 25 to 35% too narrow, by our tests.", "With spin–orbit coupling a gap in r²SCAN+rVV10 is usually too narrow, so it needn't be nearer the real one than the gap without."], "structure": {"cell": {"a": 12.518}, "sites": [["Fr", "8c", 0.25, 0.25, 0.25], ["K", "4a", 0, 0, 0], ["Sb", "4b", 0.5, 0.5, 0.5], ["I", "24e", 0.2611, 0, 0]], "relaxed_in": "r²SCAN+rVV10", "starting_structure": "a guess, made by putting other elements into another crystal's structure, with its cell estimated from like compounds, by learned potentials and a fit to DFT's volumes"}, "values": {"mean_charges_e": {"Fr": 0.87, "K": 0.79, "Sb": 1.12, "I": -0.61}, "mean_basin_volumes_Å3": {"Fr": 51.9, "K": 20.0, "Sb": 22.0, "I": 56.4}}, "ground_state": {"method": "r²SCAN+rVV10", "program": "our DFT code", "energy_above_hull_meV_per_atom": 59, "magnetic_order": "none"}, "run_times": {"this_property": ["Our DFT code, r²SCAN+rVV10 single point with Bader charges (10 atoms, 5×5×5 k-mesh): 45 s on 4 vCPUs (Intel Xeon)."]}}